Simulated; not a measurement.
{"property": "how strain changes a point defect's energies", "host": "wurtzite BeO", "formula": "BeO", "defect": "a vacancy of Be paired with a vacancy of Be", "symbol": "v_Be–v_Be", "method": "Plane-wave PAW DFT, in a supercell of 300 sites with one k-point at Γ, Gaussian smearing of 0.01 eV and no symmetry, at 0 K and without vibrations, dispersion or spin–orbit coupling. Each charge starts from its own lowest site, structure and spin, which a search of many sites, rebonded shapes and random moves had found in r²SCAN and HSE06, without strain and with an older build. HSE06 relaxed the atoms to 0.005 eV/Å without strain, and to 0.01 at each strain of the series. DD-r²SCAN, r²SCAN and HSEsol each moved the atoms again, without strain. Each method has its own lattice and elastic constants, and its cutoff's middle is 510 eV in HSE06, 570 eV in DD-r²SCAN, 570 eV in r²SCAN and 570 eV in HSEsol. DD-r²SCAN is a dielectric-dependent global hybrid on r²SCAN, whose 33.8% of exact exchange is the inverse of r²SCAN's optical permittivity. G₀W₀ gives only the slope of the host's gap, on r²SCAN's orbitals and lattice and among 6×6×4 k-points. Each relaxed cell was searched for lower electronic states, with an open shell's net spin held. A strained one starts from the unstrained structure and magnetic order, so another form may come lower under strain. Dipoles come from the stress less the perfect supercell's, averaged over the defect's own symmetry. Charged formation energies have Kumagai and Oba's correction, with r²SCAN's static permittivity and its slope in the strain. Their dipoles take the band edge's own slope, in place of the program's estimated offset.", "known_error": "Against measurements, and as a share of their mean size, HSE06 missed the volumes of 12 dopants in Si, Ge, GaAs and diamond by 20% on average, the pressure shifts of 16 levels in Si, Ge, GaAs and InP by 19%, and the traceless dipoles of 6 defects in Si and diamond by 26%, with every clear sign right. Most of those levels' shifts are largely the band's own. No other host was checked, and so no oxide or nitride.", "definitions": "Strain and stress are positive in tension. The conventional cell's a lies along x and its b in the plane of x and y, and tensors are listed as xx, yy, zz, yz, xz and xy. The elastic dipole is minus the formation energy's slope in the strain, with the atoms' chemical potentials fixed. The relaxation volume is that energy's slope in the pressure, where 1 Å³ is 6.24 meV/GPa. It's the crystal's change of volume at a fixed number of sites. An atom's listed neighbours are only its nearest, and may leave out bonds that are over about a tenth longer. So these volumes and the series leave out the new site that a vacancy's atom may take elsewhere, which its formation volume and enthalpy would include. A charged defect's values depend on where its electrons go, and have the Fermi level tied to the valence band's top unless they name the conduction band. Where a strain splits either edge, dipoles and slopes take its mean, while the series takes the highest valence state and the lowest conduction one. Under biaxial strain the crystal is a film on the named plane with a free face, and under uniaxial stress a bar along the named direction with free sides, both by linear elasticity. Slopes are for the printed orientation under each equivalent plane or direction. The series takes at each sign the one that lowers the energy most, as if the defect could turn. Each charge is oriented and turned by itself, so the difference of two charges' printed slopes needn't be a level's. The values hold only for the printed form and its copies under the host's symmetry. Any form on an unlike site or along an unlike bond (basal instead of along c, or the reverse) wasn't strained, though it can lie close in energy and have slopes of the other sign.", "notes": ["At the charge -1: Another spin lay close in the search, so the spin is uncertain.", "By the search it can also take the charge -4, -3, +1 and +2, at which it wasn't strained.", "r²SCAN has no value for the charge 0, since its spin was shared out differently.", "In r²SCAN the dipole of the charge -1 has other axes than in HSE06, so that state has turned or taken another distortion."], "host_crystal": {"space_group": "P6_3mc", "a_b_c_Å": {"HSE06": [2.684, 2.684, 4.357], "DD-r²SCAN": [2.669, 2.669, 4.333], "r²SCAN": [2.691, 2.691, 4.371], "HSEsol": [2.672, 2.672, 4.336]}, "volume_per_atom_Å3": {"HSE06": 6.8, "DD-r²SCAN": 6.68, "r²SCAN": 6.85, "HSEsol": 6.7}, "bulk_modulus_GPa": {"HSE06": 228, "DD-r²SCAN": 240, "r²SCAN": 225, "HSEsol": 234}, "elastic_constants_in_HSE06_GPa": {"C11": 464, "C12": 128, "C13": 91, "C33": 503, "C44": 150, "C66": 168}, "band_gap_eV": {"HSE06": 9.65, "DD-r²SCAN": 12.01, "r²SCAN": 8.56, "HSEsol": 9.7}, "gap_under_pressure_meV_per_GPa": {"HSE06": 50.0, "DD-r²SCAN": 50.8, "r²SCAN": 49.3, "HSEsol": 49.5, "G₀W₀": 54.0}, "dipole_to_add_per_unit_charge_for_the_conduction_band_in_HSE06_eV": [12.8, 12.8, 8.6, 0.0, 0.0, 0.0]}, "states": [{"charge": 0, "net_spin_μB": 2, "structure_in_HSE06": {"point_group_within_0.04_Å": "1", "in_words": "A site of Be, which in the perfect crystal has 4 neighbours at a mean 1.64 Å, is empty, with 1 O at 1.26 Å, 1 O at 1.42 Å and 2 O at 1.80 to 1.88 Å from its middle. A site of Be, which in the perfect crystal has 4 neighbours at a mean 1.64 Å, is empty, with 3 O at 1.75 to 1.85 Å and 1 O at 2.30 Å from its middle. The host's other largest moves are O by 0.71 Å and O by 0.56 Å. The largest moments, in μB, are 0.76 on O and 0.76 on O.", "nearest_atoms_Å": ["O -1.14 -0.14 -0.58", "O -1.92 -1.40 -0.64", "O 0.68 2.82 -0.58", "O 0.68 1.15 1.76", "O 0.80 -2.03 -0.57", "O 2.19 0.28 -0.59", "O -0.66 -1.17 1.88"]}, "elastic_dipole_eV": {"HSE06": [9.6, 3.6, 8.2, -0.6, 1.1, -4.2], "DD-r²SCAN": [9.8, 3.7, 8.3, -0.4, 1.0, -4.5], "HSEsol": [8.9, 2.2, 7.1, -0.4, 1.3, -3.9]}, "relaxation_volume_Å3": {"HSE06": 5.0, "DD-r²SCAN": 4.9, "HSEsol": 4.2}, "slopes_of_the_formation_energy": {"meV_per_%_of_biaxial_strain": {"(0 0 1)": {"HSE06": -102, "DD-r²SCAN": -105, "HSEsol": -84}}, "meV_per_%_of_strain_under_uniaxial_stress": {"[1 0 0]": {"HSE06": -76, "DD-r²SCAN": -78, "HSEsol": -73}, "[1 1 0]": {"HSE06": 26, "DD-r²SCAN": 28, "HSEsol": 32}, "[0 1 0]": {"HSE06": -65, "DD-r²SCAN": -70, "HSEsol": -54}}}}, {"charge": -1, "net_spin_μB": 3, "structure_in_HSE06": {"point_group_within_0.04_Å": "1", "in_words": "A site of Be, which in the perfect crystal has 4 neighbours at a mean 1.64 Å, is empty, with 4 O at 1.68 to 1.85 Å from its middle. A site of Be, which in the perfect crystal has 4 neighbours at a mean 1.64 Å, is empty, with 4 O at 1.69 to 1.85 Å from its middle. The largest moments, in μB, are 0.84 on O, 0.76 on O and 0.74 on O.", "nearest_atoms_Å": ["O -0.73 0.42 -0.58", "O -2.12 -1.98 -0.55", "O 0.67 2.82 -0.59", "O 0.79 -2.02 -0.56", "O 0.69 1.16 1.79", "O 2.19 0.29 -0.60", "O -0.68 -1.17 1.85"]}, "elastic_dipole_eV": {"HSE06": [10.1, 9.8, 3.0, -0.8, 0.5, 0.5], "DD-r²SCAN": [10.5, 10.6, 3.3, -0.6, 0.6, 0.5], "r²SCAN": [6.7, 7.5, 1.5, 0.3, -0.5, 0.6], "HSEsol": [9.2, 8.9, 1.5, -0.8, 0.5, 0.5]}, "relaxation_volume_Å3": {"HSE06": 5.4, "DD-r²SCAN": 5.4, "r²SCAN": 3.8, "HSEsol": 4.5}, "relaxation_volume_with_the_Fermi_level_at_the_conduction_band_Å3": {"HSE06": -2.6, "DD-r²SCAN": -2.7, "r²SCAN": -4.2, "HSEsol": -3.4}, "slopes_of_the_formation_energy": {"meV_per_%_of_biaxial_strain": {"(0 0 1)": {"HSE06": -188, "DD-r²SCAN": -198, "r²SCAN": -137, "HSEsol": -175}}, "meV_per_%_of_strain_under_uniaxial_stress": {"[1 0 0]": {"HSE06": -72, "DD-r²SCAN": -74, "r²SCAN": -47, "HSEsol": -67}, "[1 1 0]": {"HSE06": -75, "DD-r²SCAN": -81, "r²SCAN": -61, "HSEsol": -70}, "[0 1 0]": {"HSE06": -65, "DD-r²SCAN": -70, "r²SCAN": -47, "HSEsol": -59}}}}, {"charge": -2, "net_spin_μB": 2, "structure_in_HSE06": {"point_group_within_0.04_Å": "1", "in_words": "A site of Be, which in the perfect crystal has 4 neighbours at a mean 1.64 Å, is empty, with 4 O at 1.72 to 1.83 Å from its middle. A site of Be, which in the perfect crystal has 4 neighbours at a mean 1.64 Å, is empty, with 4 O at 1.67 to 1.84 Å from its middle. The largest moments, in μB, are 0.84 on O and 0.75 on O.", "nearest_atoms_Å": ["O 0.03 -0.84 -0.60", "O 2.79 -0.83 -0.59", "O -2.80 -0.86 -0.59", "O 1.35 0.02 1.80", "O -1.36 1.71 -0.59", "O -1.34 0.00 1.83", "O 1.34 1.75 -0.60"]}, "elastic_dipole_eV": {"HSE06": [13.6, 12.3, 4.6, 0.8, 0.0, 0.3], "DD-r²SCAN": [14.2, 12.5, 4.8, 0.8, 0.0, 0.2], "r²SCAN": [11.9, 12.2, 0.5, 1.2, 0.0, 0.0], "HSEsol": [13.1, 11.6, 2.9, 0.9, 0.0, 0.3]}, "relaxation_volume_Å3": {"HSE06": 7.2, "DD-r²SCAN": 7.0, "r²SCAN": 5.8, "HSEsol": 6.3}, "relaxation_volume_with_the_Fermi_level_at_the_conduction_band_Å3": {"HSE06": -8.9, "DD-r²SCAN": -9.3, "r²SCAN": -10.0, "HSEsol": -9.6}, "slopes_of_the_formation_energy": {"meV_per_%_of_biaxial_strain": {"(0 0 1)": {"HSE06": -243, "DD-r²SCAN": -249, "r²SCAN": -239, "HSEsol": -236}}, "meV_per_%_of_strain_under_uniaxial_stress": {"[1 0 0]": {"HSE06": -99, "DD-r²SCAN": -104, "r²SCAN": -89, "HSEsol": -97}, "[1 1 0]": {"HSE06": -91, "DD-r²SCAN": -91, "r²SCAN": -91, "HSEsol": -87}, "[0 1 0]": {"HSE06": -84, "DD-r²SCAN": -86, "r²SCAN": -91, "HSEsol": -80}}}}], "levels": [{"transition": "(0/-1)", "above_the_valence_band_eV": {"HSE06": 1.82, "DD-r²SCAN": 2.62, "HSEsol": 1.96}, "growth_of_its_distance_from_the_valence_band_meV_per_GPa": {"HSE06": 2, "DD-r²SCAN": 4, "HSEsol": 2}, "growth_of_its_distance_from_the_conduction_band_meV_per_GPa": {"HSE06": 48, "DD-r²SCAN": 47, "HSEsol": 47}}, {"transition": "(-1/-2)", "above_the_valence_band_eV": {"HSE06": 2.44, "DD-r²SCAN": 3.68, "r²SCAN": 1.74, "HSEsol": 2.41}, "growth_of_its_distance_from_the_valence_band_meV_per_GPa": {"HSE06": 11, "DD-r²SCAN": 10, "r²SCAN": 13, "HSEsol": 11}, "growth_of_its_distance_from_the_conduction_band_meV_per_GPa": {"HSE06": 39, "DD-r²SCAN": 41, "r²SCAN": 36, "HSEsol": 38}}], "agreement_of_the_methods": "Each of the defect's volumes and slopes has 3 to 4 methods. Of the 20 that aren't close to zero, they agree on every sign, and their range is a median 18% of the largest size. They agree on the order of the charges' volumes.", "series_in_HSE06": {"hydrostatic_pressure": {"volume_change_%": [-1.5, 0.0, 1.5], "pressure_GPa": [3.52, 0.0, -3.31], "band_gap_eV": [9.822, 9.65, 9.482], "charge_0": {"change_in_formation_energy_meV": [97, 0, -116], "mean_distance_from_an_empty_site_of_Be_to_its_neighbours_Å": [1.734, 1.754, 1.773]}, "charge_-1": {"change_in_formation_energy_meV": [105, 0, -122], "mean_distance_from_an_empty_site_of_Be_to_its_neighbours_Å": [1.749, 1.77, 1.792]}, "charge_-2": {"change_in_formation_energy_meV": [142, 0, -158], "mean_distance_from_an_empty_site_of_Be_to_its_neighbours_Å": [1.759, 1.78, 1.8]}, "(0/-1)_above_the_valence_band_eV": [1.83, 1.823, 1.817], "(-1/-2)_above_the_valence_band_eV": [2.48, 2.443, 2.407]}, "biaxial_strain_on_(0 0 1)": {"strain_%": [-2.0, -1.0, 0.0, 1.0, 2.0], "stress_GPa": [-12.24, -5.85, 0.0, 5.35, 10.21], "volume_change_per_unit_strain": 1.64, "band_gap_eV": [9.956, 9.838, 9.65, 9.426, 9.205], "rise_of_the_valence_top_beyond_its_mean_slope_meV": [127, 33, 0, -5, -15], "charge_0": {"change_in_formation_energy_meV": [102, 78, 0, -124, -290], "mean_distance_from_an_empty_site_of_Be_to_its_neighbours_Å": [1.717, 1.736, 1.754, 1.773, 1.792]}, "charge_-1": {"change_in_formation_energy_meV": [163, 134, 0, -202, -433], "mean_distance_from_an_empty_site_of_Be_to_its_neighbours_Å": [1.729, 1.75, 1.77, 1.792, 1.813]}, "charge_-2": {"change_in_formation_energy_meV": [140, 154, 0, -253, -531], "mean_distance_from_an_empty_site_of_Be_to_its_neighbours_Å": [1.735, 1.758, 1.78, 1.803, 1.826]}, "(0/-1)_above_the_valence_band_eV": [1.884, 1.879, 1.823, 1.745, 1.679], "(-1/-2)_above_the_valence_band_eV": [2.42, 2.463, 2.443, 2.392, 2.345]}, "uniaxial_stress_along_[1 0 0]_unless_another_is_named": {"strain_%": [-1.0, 0.0, 1.0], "stress_GPa": [-4.33, 0.0, 4.08], "volume_change_per_unit_strain": 0.62, "band_gap_eV": [9.714, 9.65, 9.565], "rise_of_the_valence_top_beyond_its_mean_slope_meV": [18, 0, -1], "charge_0": {"direction": ["[1 1 0]", null, "[1 0 0]"], "change_in_formation_energy_meV": [-35, 0, -83], "mean_distance_from_an_empty_site_of_Be_to_its_neighbours_Å": [1.751, 1.754, 1.765]}, "charge_-1": {"direction": ["[0 1 0]", null, "[1 1 0]"], "change_in_formation_energy_meV": [36, 0, -80], "mean_distance_from_an_empty_site_of_Be_to_its_neighbours_Å": [1.761, 1.77, 1.777]}, "charge_-2": {"direction": ["[0 1 0]", null, "[1 0 0]"], "change_in_formation_energy_meV": [36, 0, -104], "mean_distance_from_an_empty_site_of_Be_to_its_neighbours_Å": [1.77, 1.78, 1.786]}, "(0/-1)_above_the_valence_band_eV": [1.893, 1.823, 1.826], "(-1/-2)_above_the_valence_band_eV": [2.443, 2.443, 2.419]}}, "run_times": ["HSE06 relaxation and search for lower states of the perfect supercell, in the DFT code (300 atoms): 28 s on one H200.", "HSE06 relaxation and search for lower states, in the DFT code, 3 runs (298 atoms): 30 to 37 s each on one H100.", "HSE06 relaxations and searches for lower states under strain of the perfect supercell, in the DFT code, 5 runs (300 atoms): 34 to 61 s each on one H200.", "HSE06 relaxations and searches for lower states under strain, in the DFT code, 3 runs (298 atoms): 150 to 182 s each on one H100.", "DD-r²SCAN relaxation and search for lower states of the perfect supercell, in the DFT code (300 atoms): 45 s on one H200.", "DD-r²SCAN relaxation and search for lower states, in the DFT code, 3 runs (298 atoms): 46 to 59 s each on one H100.", "r²SCAN relaxation and search for lower states of the perfect supercell, in the DFT code (300 atoms): 181 s on 8 vCPUs (AMD EPYC).", "r²SCAN relaxation and search for lower states, in the DFT code, 3 runs (298 atoms): 746 to 1,122 s each on 8 vCPUs (AMD EPYC 9755).", "HSEsol relaxation and search for lower states of the perfect supercell, in the DFT code (300 atoms): 61 s on one H200.", "HSEsol relaxation and search for lower states, in the DFT code, 3 runs (298 atoms): 39 to 46 s each on one H100."]}